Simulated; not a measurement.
{"property": "cleavage", "host": "BaTiO3", "host_structure": "tetragonal perovskite", "plane": "(1 0 1)", "series": ["The cleavage of tetragonal perovskite BaTiO3", "The cleavage of tetragonal perovskite crystals on (1 0 1)"], "definition": "The work of separation is the energy to part the crystal at a cut, per unit area, and so is the sum of the two new faces' energies. The rigid one moves the two sides apart with no atom relaxed, and the traction is its slope with the opening. The cut is the one with the lowest relaxed work that was found in the plane's own cell, and the lowest work also counts any wider cell that was searched. Griffith's toughness is the stress intensity at which a sharp mode-I crack on this plane releases the lowest work, by anisotropic elasticity in plane strain. It is given as a range over the directions of the crack's front. It leaves out lattice trapping and plastic flow, so a ductile metal's real toughness is far higher. The z axis is the plane's normal, so a slab's upper face is (1 0 1).", "method": "r²SCAN in VASP 6.6.1 (a patched build), on 30 atoms that are 17.2 Å thick, in a cell of 3.97 × 5.72 Å, with about 12.5 Å of vacuum once they're apart. The learned potential PET-MAD ranked 21 cuts of the plane's own cell, and searched the lowest for other forms, in 210 relaxations from shakes and bursts of heat. It searched 3 doubled cells likewise, for reconstructions and stepped cuts, in 4314 more. r²SCAN then relaxed the starts that are listed, and every value and structure here is DFT's. No atom was added or removed, and a reconstruction of a longer period would be missed. Forms in which N or O pairs as in a molecule were left out, where there was any other. Proposed forms in which a layer peels off were left out, since in a metastable crystal they begin another phase. So were clean faces on which the search's heat or hard shakes had put an atom on another element's site, or sunk one metal below another, which takes diffusion. The slab's middle, with 8 of its atoms, was held as in the crystal. The rest was relaxed on 12 k-points, and the energy is on 20 k-points, with Gaussian smearing of 0.07 eV and, where its faces differ, a dipole correction. A relaxation had that only if the slab has a gap and its two vacuum levels differ by over 1 eV. The closed cell has the same points in the plane, and its cut was opened by lengthening its third vector. All values are from plane waves to 600 eV and the PAW datasets Ba_sv_GW, Ti_sv_GW and O_GW_new. Stresses were corrected for the basis's Pulay stress. Moments, parallel on each face, were tried on the atoms that lose bonds, in the rigid cut and in any low slab with a gap under 0.6 eV. A magnetic state is given if it's over 4 meV lower, so where moments are just setting in, a traction can be too high by a few per cent of the peak. PBEsol and r²SCAN+rVV10 repeated the key energies, and the traction at r²SCAN's peak, as single points on its structures, strained to their own lattices, but for r²SCAN+rVV10, which is on r²SCAN's. HSE06 repeated the relaxed work on the unstrained structures and 12 k-points, with r²SCAN's change to the finer mesh added. The other functionals had the starting moments of r²SCAN's magnetic states, and tried no others. Bader's charges are from critic2. Neighbours are listed out to 2.43 Å, or to 1.22 times the nearest one's distance if that is more, and gaps are those on the k-mesh. There is no spin–orbit coupling, zero-point motion or temperature.", "known_errors": "On the cases calculated so far, the main method missed its check against published measurements, most of them taken from abstracts or at second hand: Griffith's toughness was off by 31% (0.18 MPa√m) at the median of 37 measured planes of brittle crystals, and too low in 25, and the order was right in 92% of the pairs whose measurements differ by over 30%. The plane of lowest toughness was one that is seen to cleave most readily in 36 of 47 crystals. In a sample of planes, a finer k-mesh or a thicker slab moved the work by under 1%, but by 3% where a face reconstructs deeply. Single points in a second code, our DFT code, on the same structures gave most works within 2%, and all within about 4%. With dispersion a slab still attracts its images: twice the vacuum raised such functionals' works by up to 0.013 J/m², which is 3% of a layered crystal's. A harder search of the wider cells was then added wherever a wider form competes, except in metallic elements, but such a plane may have a still lower one. The traction is that of the cut of the lowest rigid work, and on the learned potential another cut's peak is over 10% lower in 4% of planes.", "doubts": ["Some of these results are doubtful; see the notes after them."], "rigid_work_of_separation_J_per_m2": {"r2SCAN": 4.09, "PBEsol": 3.86, "r2SCAN+rVV10": 4.55}, "relaxed_work_of_separation_J_per_m2": {"r2SCAN": 2.58, "PBEsol": 2.49, "r2SCAN+rVV10": 3.03, "HSE06": 2.3}, "agreement_on_the_lowest_work": "The methods span 0.73 J/m², or 28% of their mean size.", "peak_traction_GPa": {"r2SCAN": 23.9, "PBEsol": 23.1, "r2SCAN+rVV10": 25.4}, "agreement_on_the_traction": "The methods span 2.3 GPa, or 10% of their mean size.", "opening_at_the_peak_r2SCAN_ang": 0.6, "cut": {"bonds_broken_in_the_cell": "1 Ti–O of 1.99 Å, 3 Ba–O of 2.79 Å, 2 Ba–O of 2.81 Å", "outermost_atoms": "1 O on both faces", "gap_between_its_atomic_planes_ang": 0.05, "bonds_broken_per_nm2": 26.4, "rigid_work_per_broken_bond_r2SCAN_eV": 0.97}, "perfect_crystal_r2SCAN": {"space_group": "P4mm (99)", "conventional_cell_to_which_the_indices_refer": {"a_ang": 3.971, "c_ang": 4.118}, "gap_eV": 2.22, "atoms": [{"element": "O", "neighbours_ang": "1 Ti at 1.818, 1 Ti at 2.300", "bader_charge_e": -1.25}, {"element": "Ti", "neighbours_ang": "1 O at 1.818, 4 O at 1.993, 1 O at 2.300", "bader_charge_e": 2.28}, {"element": "Ba", "neighbours_ang": "4 O at 2.795, 4 O at 2.813, 4 O at 2.928", "bader_charge_e": 1.57}, {"element": "O", "neighbours_ang": "2 Ti at 1.993", "bader_charge_e": -1.3}]}, "rigid_opening_r2SCAN": {"columns": ["opening_ang", "energy_J_per_m2", "traction_GPa", "gap_eV", "largest_moment_muB"], "rows": ["0 | 0.0 | 0.0 | 2.26 | –", "0.15 | 0.101 | 12.4 | 2.19 | –", "0.3 | 0.347 | 19.6 | 2.04 | –", "0.45 | 0.67 | 23.0 | 1.87 | –", "0.6 | 1.024 | 23.9 | 1.68 | –", "0.8 | 1.495 | 22.9 | 1.44 | –", "1.05 | 2.031 | 19.9 | 1.13 | –", "1.4 | 2.641 | 15.0 | 0.7 | –", "1.9 | 3.245 | 9.4 | 0.17 | –", "2.6 | 3.699 | 4.05 | 0.0 | 0.12", "3.6 | 3.934 | 1.18 | 0.0 | 0.21", "apart | 4.094 | – | 0.0 | 0.32"]}, "starts_on_the_coarser_mesh_r2SCAN": [{"start": "the rigid cut", "cut": {"bonds_broken_in_the_cell": "1 Ti–O of 1.82 Å, 3 Ti–O of 1.99 Å, 3 Ba–O of 2.79 Å, 2 Ba–O of 2.81 Å", "outermost_atoms": "1 O on both faces", "shape": "the sides interlock by 1.48 Å"}, "work_J_per_m2": 8.37, "ended": "with atoms on other sites"}, {"start": "the rigid cut", "work_J_per_m2": 2.58, "ended": "as the one given"}, {"start": "the rigid cut", "cut": {"bonds_broken_in_the_cell": "3 Ti–O of 1.99 Å, 3 Ba–O of 2.79 Å, 2 Ba–O of 2.81 Å", "outermost_atoms": "1 O on both faces", "shape": "the sides interlock by 1.43 Å"}, "work_J_per_m2": 7.45}, {"start": "another start's end, with its atoms renumbered", "work_J_per_m2": 8.25}, {"start": "the potential's lowest", "work_J_per_m2": 2.58}, {"start": "the potential's lowest", "work_J_per_m2": 2.7}, {"start": "a shake of the best", "work_J_per_m2": 2.58}, {"start": "the potential's lowest", "cells": 2, "work_J_per_m2": 2.58}], "relaxed_slab_r2SCAN": {"slab_gap_eV": 0.68, "ionisation_energy_of_the_highest_filled_level_which_may_be_a_surface_state_eV": {"upper_face": 6.09, "lower_face": 4.01}, "outermost_atoms_of_the_upper_face": [{"element": "O", "depth_ang": 0.0, "moved_outwards_ang": -0.35, "moved_sideways_ang": 0.3, "neighbours_ang": "1 Ti at 1.732", "bader_charge_e": -1.15}, {"element": "Ba", "depth_ang": 1.06, "moved_outwards_ang": 0.08, "moved_sideways_ang": 0.16, "neighbours_ang": "2 O at 2.652, 1 O at 2.701, 2 O at 2.778, 1 O at 2.935, 2 O at 2.966, 1 O at 3.023", "bader_charge_e": 1.59}, {"element": "O", "depth_ang": 1.15, "moved_outwards_ang": -0.07, "moved_sideways_ang": 0.06, "neighbours_ang": "2 Ti at 2.026", "bader_charge_e": -1.33}, {"element": "Ti", "depth_ang": 1.23, "moved_outwards_ang": -0.03, "moved_sideways_ang": 0.34, "neighbours_ang": "1 O at 1.732, 1 O at 1.807, 2 O at 2.026, 1 O at 2.249", "bader_charge_e": 2.17}], "outermost_atoms_of_the_lower_face": [{"element": "O", "depth_ang": 0.0, "moved_outwards_ang": -0.18, "moved_sideways_ang": 0.11, "neighbours_ang": "1 Ti at 1.733", "bader_charge_e": -1.15}, {"element": "Ba", "depth_ang": 1.06, "moved_outwards_ang": 0.08, "moved_sideways_ang": 0.21, "neighbours_ang": "2 O at 2.652, 1 O at 2.703, 2 O at 2.775, 1 O at 2.917, 2 O at 2.969, 1 O at 3.021", "bader_charge_e": 1.59}, {"element": "O", "depth_ang": 1.16, "moved_outwards_ang": 0.05, "moved_sideways_ang": 0.3, "neighbours_ang": "2 Ti at 2.026", "bader_charge_e": -1.33}, {"element": "Ti", "depth_ang": 1.23, "moved_outwards_ang": -0.14, "moved_sideways_ang": 0.03, "neighbours_ang": "1 O at 1.733, 1 O at 1.806, 2 O at 2.026, 1 O at 2.246", "bader_charge_e": 2.17}], "structure": {"cell_ang": [[3.971, 0.0, 0.0], [0.0, 5.721, 0.0], [0.0, 0.0, 29.6]], "atoms_ang": ["O -1.986 1.141 6.409", "Ti -1.986 -0.080 7.638", "Ba 0.000 2.545 7.465", "O 0.000 -0.474 7.564", "O -1.986 1.026 9.065", "O -1.986 3.809 8.936", "Ti -1.986 2.651 10.384", "Ba 0.000 5.410 10.443", "O 0.000 2.483 10.382", "O -1.986 3.913 11.775", "O -1.986 6.738 11.886", "Ti -1.986 5.464 13.229", "Ba 0.000 8.270 13.282", "O 0.000 5.342 13.346", "O -1.986 6.721 14.776", "O -1.986 9.529 14.826", "Ti -1.986 8.221 16.088", "Ba 0.000 11.027 16.141", "O 0.000 8.099 16.205", "O -1.986 9.463 17.503", "O -1.986 12.324 17.605", "Ti -1.986 11.078 19.000", "Ba 0.000 13.842 18.954", "O 0.000 10.911 18.991", "O -1.986 12.237 20.451", "O -1.986 15.175 20.330", "Ti -1.986 14.067 21.758", "Ba 0.000 16.694 21.926", "O 0.000 13.672 21.835", "O -1.986 15.291 22.985"]}}, "notes_on_the_results": {"doubts": ["In r²SCAN this structure is unstable, or nearly so, even with no load: its lowest phonon is 3.83i THz at Γ, and its stiffness's least eigenvalue 73 GPa. So the values are those of a crystal that may distort only as far as its cell and symmetry allow.", "The clean slab's relaxation reaches its held middle, whose bonds changed by up to 6.7% and whose forces reach 2.8 eV/Å. So a thicker slab may give a lower work.", "The cut's two faces differ, and charge or a field can pass between them through so thin a slab. The work may then depend on its thickness. The rigid cut has no gap, as is usual for a polar cut, whose work may be much lower with a stepped cut in a larger cell than was searched."]}, "run_times": ["r²SCAN relaxation of the crystal, in VASP (5 atoms): 278 s on 16 vCPUs (AMD EPYC).", "a search of cuts and their faces on the learned potential PET-MAD (30 atoms): 680 s on 16 vCPUs (AMD EPYC).", "r²SCAN relaxation of a slab, in VASP, 7 runs (30 atoms): 2,259 to 15,312 s each on 16 vCPUs (AMD EPYC, Intel Xeon).", "r²SCAN relaxation of a slab, from a shake, in VASP (30 atoms): 3,497 s on 16 vCPUs (AMD EPYC).", "r²SCAN single point of a slab, in VASP, 6 runs (30 atoms): 360 to 4,181 s each on 16 vCPUs (AMD EPYC, Intel Xeon).", "r²SCAN single point of the closed cell, in VASP, 2 runs (30 atoms): 156 to 322 s each on 16 vCPUs (AMD EPYC).", "r²SCAN single point of a partly opened cut, in VASP, 10 runs (30 atoms): 315 to 2,091 s each on 16 vCPUs (AMD EPYC).", "PBEsol relaxation of the crystal, in VASP (5 atoms): 70 s on 16 vCPUs (AMD EPYC).", "PBEsol single point of the closed cell, in VASP (30 atoms): 341 s on 16 vCPUs (AMD EPYC).", "PBEsol single point of a slab, in VASP, 3 runs (30 atoms): 545 to 3,825 s each on 16 vCPUs (AMD EPYC).", "PBEsol single point of a partly opened cut, in VASP (30 atoms): 415 s on 16 vCPUs (Intel Xeon).", "r²SCAN+rVV10 single point of the closed cell, in VASP (30 atoms): 237 s on 16 vCPUs (AMD EPYC).", "r²SCAN+rVV10 single point of a slab, in VASP, 3 runs (30 atoms): 857 to 16,008 s each on 16 vCPUs (AMD EPYC).", "r²SCAN+rVV10 single point of a partly opened cut, in VASP (30 atoms): 288 s on 16 vCPUs (AMD EPYC).", "HSE06 single point of the closed cell, in VASP (30 atoms): 4,617 s on 32 vCPUs (Intel Xeon).", "HSE06 single point of a slab, in VASP (30 atoms): 5,642 s on 32 vCPUs (AMD EPYC).", "r²SCAN single point of a slab, in VASP (30 atoms): 653 s on 32 vCPUs (Intel Xeon).", "a search of faces in a wider cell on the learned potential PET-MAD, 7 runs (60 atoms): 3,105 to 12,083 s each on 16 vCPUs (AMD EPYC, Intel Xeon).", "r²SCAN relaxation of a slab, in VASP, 2 runs (60 atoms): 1,270 to 4,426 s each on 32 vCPUs (AMD EPYC).", "r²SCAN phonons and stiffness of the unstrained crystal, in VASP (20 atoms): 760 s on 32 vCPUs (Intel Xeon)."]}